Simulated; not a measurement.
{"series": "Ordered monolayers: R = butyl; bare Rh(111); 4.02 molecules per nm²", "what_changes": "the head", "about": "These values are gathered from the members' own records, and the series may have further members that aren't given here. A pair of members is compared in the methods that have both. The methods disagree on it if two put it in opposite orders, each by more than any stated margin, and it's otherwise too close to tell if one is within that margin. Signs are counted likewise. A percentage is null where the mean size is within the margin. Agreement between methods doesn't show that they're right.", "quantities": [{"quantity": "the energy of the equation, per molecule, in eV", "methods_and_checks": ["Plane-wave PAW DFT in VASP 6.6.1, at 0 K with no vibrations. rev-vdW-DF2 relaxed the structures, and r²SCAN+rVV10, optB88-vdW and BEEF-vdW are single points on those. These calculations missed our marks against measured monolayers, as their changes of work function are off by 69 to 87%, mostly too negative, and their energies are unchecked. A second, harder search of 55 random layers found a packing over 0.1 eV lower for 3 of them, by up to 0.3 eV (16%). It moved their changes of work function, which depend strongly on the packing, by about 0.14 eV (12%) on average, and by up to 1.6 eV."], "members": [{"member": "R–COOH → RCOO* + ½ H₂", "rev-vdW-DF2": -1.13, "r²SCAN+rVV10": -1.3, "optB88-vdW": -1.35, "BEEF-vdW": -0.82}, {"member": "R–NH₂ → RNH₂*", "rev-vdW-DF2": -1.35, "r²SCAN+rVV10": -1.51, "optB88-vdW": -1.48, "BEEF-vdW": -0.84}, {"member": "R–OH → RO* + ½ H₂", "rev-vdW-DF2": -0.62, "r²SCAN+rVV10": -0.77, "optB88-vdW": -0.78, "BEEF-vdW": -0.26}, {"member": "R–PO(OH)₂ → RPO₃* + H₂", "rev-vdW-DF2": -1.08, "r²SCAN+rVV10": -1.32, "optB88-vdW": -1.31, "BEEF-vdW": -0.55}, {"member": "R–PO(OH)₂ → RPO₃H* + ½ H₂", "rev-vdW-DF2": -1.75, "r²SCAN+rVV10": -2.04, "optB88-vdW": -2.0, "BEEF-vdW": -1.16}, {"member": "R–SH → RS* + ½ H₂", "rev-vdW-DF2": -2.25, "r²SCAN+rVV10": -2.44, "optB88-vdW": -2.32, "BEEF-vdW": -1.73}, {"member": "R–SO₃H → RSO₃* + ½ H₂", "rev-vdW-DF2": -1.38, "r²SCAN+rVV10": -1.74, "optB88-vdW": -1.6, "BEEF-vdW": -0.95}], "agreement": {"margin": 0.1, "all methods": {"on_each_member's_sign": {"agree": 7, "disagree": 0}, "on_each_pair's_order": {"agree": 18, "disagree": 0, "too_close_to_tell": 3}}, "r²SCAN+rVV10 against rev-vdW-DF2": {"on_each_member's_sign": {"agree": 7, "disagree": 0}, "on_each_pair's_order": {"agree": 19, "disagree": 0, "too_close_to_tell": 2}, "mean_difference": -0.223, "mean_absolute_difference_as_percent_of_the_mean_size": 16.3, "mean_absolute_difference_in_changes_between_members_as_percent_of_their_mean_size": 14.8}, "optB88-vdW against rev-vdW-DF2": {"on_each_member's_sign": {"agree": 7, "disagree": 0}, "on_each_pair's_order": {"agree": 19, "disagree": 0, "too_close_to_tell": 2}, "mean_difference": -0.183, "mean_absolute_difference_as_percent_of_the_mean_size": 13.4, "mean_absolute_difference_in_changes_between_members_as_percent_of_their_mean_size": 12.3}, "BEEF-vdW against rev-vdW-DF2": {"on_each_member's_sign": {"agree": 7, "disagree": 0}, "on_each_pair's_order": {"agree": 18, "disagree": 0, "too_close_to_tell": 3}, "mean_difference": 0.464, "mean_absolute_difference_as_percent_of_the_mean_size": 34.0, "mean_absolute_difference_in_changes_between_members_as_percent_of_their_mean_size": 19.6}}}, {"quantity": "the change of work function, in eV", "methods_and_checks": ["Plane-wave PAW DFT in VASP 6.6.1, at 0 K with no vibrations. rev-vdW-DF2 relaxed the structures, and r²SCAN+rVV10, optB88-vdW and BEEF-vdW are single points on those. These calculations missed our marks against measured monolayers, as their changes of work function are off by 69 to 87%, mostly too negative, and their energies are unchecked. A second, harder search of 55 random layers found a packing over 0.1 eV lower for 3 of them, by up to 0.3 eV (16%). It moved their changes of work function, which depend strongly on the packing, by about 0.14 eV (12%) on average, and by up to 1.6 eV."], "members": [{"member": "R–COOH → RCOO* + ½ H₂", "rev-vdW-DF2": -1.57, "r²SCAN+rVV10": -1.52, "optB88-vdW": -1.52, "BEEF-vdW": -1.38}, {"member": "R–NH₂ → RNH₂*", "rev-vdW-DF2": -2.86, "r²SCAN+rVV10": -2.89, "optB88-vdW": -2.86, "BEEF-vdW": -2.78}, {"member": "R–OH → RO* + ½ H₂", "rev-vdW-DF2": -2.04, "r²SCAN+rVV10": -1.97, "optB88-vdW": -2.01, "BEEF-vdW": -1.86}, {"member": "R–PO(OH)₂ → RPO₃* + H₂", "rev-vdW-DF2": -1.06, "r²SCAN+rVV10": -0.86, "optB88-vdW": -0.98, "BEEF-vdW": -0.81}, {"member": "R–PO(OH)₂ → RPO₃H* + ½ H₂", "rev-vdW-DF2": -1.67, "r²SCAN+rVV10": -1.58, "optB88-vdW": -1.62, "BEEF-vdW": -1.47}, {"member": "R–SH → RS* + ½ H₂", "rev-vdW-DF2": -1.62, "r²SCAN+rVV10": -1.57, "optB88-vdW": -1.59, "BEEF-vdW": -1.44}, {"member": "R–SO₃H → RSO₃* + ½ H₂", "rev-vdW-DF2": -2.7, "r²SCAN+rVV10": -2.65, "optB88-vdW": -2.67, "BEEF-vdW": -2.47}], "agreement": {"margin": 0.3, "all methods": {"on_each_member's_sign": {"agree": 7, "disagree": 0}, "on_each_pair's_order": {"agree": 17, "disagree": 0, "too_close_to_tell": 4}}, "r²SCAN+rVV10 against rev-vdW-DF2": {"on_each_member's_sign": {"agree": 7, "disagree": 0}, "on_each_pair's_order": {"agree": 17, "disagree": 0, "too_close_to_tell": 4}, "mean_difference": 0.0686, "mean_absolute_difference_as_percent_of_the_mean_size": 4.0, "mean_absolute_difference_in_changes_between_members_as_percent_of_their_mean_size": 9.8}, "optB88-vdW against rev-vdW-DF2": {"on_each_member's_sign": {"agree": 7, "disagree": 0}, "on_each_pair's_order": {"agree": 17, "disagree": 0, "too_close_to_tell": 4}, "mean_difference": 0.0386, "mean_absolute_difference_as_percent_of_the_mean_size": 2.0, "mean_absolute_difference_in_changes_between_members_as_percent_of_their_mean_size": 3.7}, "BEEF-vdW against rev-vdW-DF2": {"on_each_member's_sign": {"agree": 7, "disagree": 0}, "on_each_pair's_order": {"agree": 17, "disagree": 0, "too_close_to_tell": 4}, "mean_difference": 0.187, "mean_absolute_difference_as_percent_of_the_mean_size": 9.7, "mean_absolute_difference_in_changes_between_members_as_percent_of_their_mean_size": 7.8}}}]}